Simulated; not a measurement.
{"formula": "NaYP2Se6", "space_group": "P-1", "property": "Bader charges", "method": {"name": "r²SCAN+rVV10, with Bader's analysis of the density", "program": "our DFT code", "known_error": "In our tests on over 100 crystals, our DFT code's and VASP's mean charges of an element differed by 0.01 e in the median, and by about 0.3 e at most, in perchlorates, where our DFT code's match a calculation with all the electrons."}, "notes": ["Sites are numbered by element in the order of the structure's list, and are given only where an element's atoms differ by 0.05 e or more.", "A Bader charge is not an oxidation state: in a salt it's usually smaller, and in an alloy it also counts how the atoms share the space.", "Our own script averages the atoms' charges, and gives any maximum of the density on a bond between two like atoms of a non-metal or metalloid to those atoms.", "The remaining notes are on the crystal's structure and ground state.", "The gap in r²SCAN+rVV10 is typically 20 to 30% too narrow, by our tests."], "structure": {"cell": {"a": 7.115, "b": 7.357, "c": 9.574, "alpha": 88.15, "beta": 87.6, "gamma": 88.43}, "sites": [["Na", "2i", 0.0313, 0.1036, 0.2278], ["Y", "2i", 0.477, 0.6177, 0.2483], ["P", "2i", 0.1442, 0.536, 0.5291], ["P", "2i", 0.4369, 0.8919, 0.9382], ["Se", "2i", 0.1404, 0.5283, 0.7576], ["Se", "2i", 0.1989, 0.7999, 0.4319], ["Se", "2i", 0.196, 0.7928, 0.0655], ["Se", "2i", 0.3365, 0.323, 0.4459], ["Se", "2i", 0.3423, 0.3239, 0.0572], ["Se", "2i", 0.3739, 0.0151, 0.7352]], "relaxed_in": "r²SCAN+rVV10", "starting_structure": "a guess, made by putting other elements into another crystal's structure, and relaxing or resizing it with learned potentials"}, "values": {"mean_charges_e": {"Na": 0.87, "Y": 1.97, "P": 0.41, "Se": -0.61}, "charges_of_unlike_sites_e": {"Se1": -0.61, "Se2": -0.6, "Se3": -0.61, "Se4": -0.61, "Se5": -0.65, "Se6": -0.58}, "mean_basin_volumes_Å3": {"Na": 10.3, "Y": 15.5, "P": 14.4, "Se": 32.6}}, "ground_state": {"method": "r²SCAN+rVV10", "program": "our DFT code", "energy_above_hull_meV_per_atom": 0, "magnetic_order": "none"}, "run_times": {"this_property": ["Our DFT code, r²SCAN+rVV10 single point with Bader charges (20 atoms, 80 k-points): 13 s on 16 vCPUs (AMD EPYC)."]}}